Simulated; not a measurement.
{"material": "R-3m KLaS₂(10-11) on Pnma Sr₂Si(001)", "family": "junctions of semiconductors and insulators", "design": {"substrate": "Sr2Si", "film": "KLaS2", "fit": 1}, "method": "One abrupt interface between two stoichiometric slabs in vacuum, at 0 K, with the film strained to the substrate. Indices are on the axes of each space group's standard setting. Each crystal was relaxed beforehand in r²SCAN+rVV10 in VASP. The learned potential PET-MAD ranked its faces and endings, and with D3 chose the arrangement, and but for magnetic metals and some other magnets set the film's thinning and inner displacements and each slab's far face, which DFT holds as they are. r²SCAN+rVV10 in our DFT code (PAW, 480 eV, dipole correction) relaxed up to 6 Å on each side of the interface, and the same atoms of each slab alone, for up to three pairs of endings. The values are those of the pair with the highest work of separation less the cost of its two cuts, which is the potential's less what the bare slabs gain in DFT. Band edges are those of the unstrained bulk crystals in HSE06, plus any spin–orbit shift from r²SCAN in VASP, lined up by the atoms' potentials in each slab's middle, and followed to the interface along any field there.", "check_against_measurements": {"summary": "The valence offsets were compared with published measurements on 103 pairs, whatever face was measured, and the conduction offsets on 40, many of them derived from measured gaps. They were 0.91 and 0.93 eV off (root mean square). Half of the valence offsets were within 0.38 eV, but 19 missed by over 1 eV, and the worst by 3.9 eV. Sorted afterwards, those with a face that is said to be made neutral by a partly filled plane, or with a warning of a field, did no better than predicting no change, and those with a gap of over 6 eV were about 1.2 eV off. The work and the dipole are unchecked. About a fifth of the library was added after this comparison: most of its magnets, ordered alloys and semimetals, every crystal of over 24 atoms, and those with Pr, Nd or a noble gas.", "properties": {"valence offset": {"bar": "missed, with a mean error in a change of 0.92 eV, against a bar of 0.35 and 1.76 for predicting no change", "least_change_taken_as_resolved": "0.95 eV"}, "conduction offset": {"bar": "missed, with a mean error in a change of 0.70 eV, against a bar of 0.35 and 1.42 for predicting no change", "least_change_taken_as_resolved": "0.95 eV"}}}, "known_limit": "Our DFT code often warns that a k-mesh, which is shifted off Γ, lacks the crystal's symmetry. For 107 bulk crystals with that warning, the HSE06 gaps were within 0.1 eV of VASP's. Its effect on the slabs is untested.", "warnings": ["Nothing tests how far the two crystals would react in time, or whether this interface could be grown. Other faces, endings or oxygen contents can give very different values."], "caution": "Some of these results are doubtful; see the notes after them.", "substrate": {"formula": "Sr2Si", "space_group": "Pnma", "lattice_lengths_A": [8.091, 5.12, 9.56], "face": "(001)", "cells_in_the_ending": 1, "outer_planes_before_relaxing": "Sr, SrSi at 0.8 Å, SrSi at 2.5 Å", "on_the_relaxed_bare_face": "each element's outermost atom lies at a depth of 0.0 Å for Sr and 0.8 Å for Si", "hse06_gap_eV": 0.79, "r2scan_rvv10_gap_without_spin_orbit_coupling_eV": 0.59, "spin_orbit_coupling_included": true, "bare_ionisation_energy_eV": 2.72, "bare_electron_affinity_eV": 1.93}, "film": {"formula": "KLaS2", "space_group": "R-3m", "lattice_lengths_A": [4.272, 4.272, 21.785], "face": "(10-11)", "cells_in_the_ending": 2, "outer_planes_before_relaxing": "K, S₂ at 0.9 Å, La₂ at 1.8 Å, S₂ at 2.8 Å", "on_the_relaxed_bare_face": "each element's outermost atom lies at a depth of 0.0 Å for K, 0.8 Å for S and 1.8 Å for La", "note": "The lattice lengths are the unstrained crystal's, and the bare levels the strained film's.", "hse06_gap_eV": 3.45, "r2scan_rvv10_gap_without_spin_orbit_coupling_eV": 2.95, "spin_orbit_coupling_included": true, "bare_ionisation_energy_eV": 5.22, "bare_electron_affinity_eV": 1.78}, "fit": "4 cells of KLaS₂(10-11) on 3 of Sr₂Si(001), with [2-31-1] along [1-10], in 124.3 Å² and 170 atoms; the film is strained by +0.7% and −1.9% in the plane and +0.4% along its normal", "values": {"valence_offset_eV": -2.61, "conduction_offset_eV": 0.04, "work_of_separation_J_per_m2": 0.66, "shortest_distance_across_A": 2.86, "interface_dipole_eV": -0.12, "alignment": "between types I and II, as the two conduction edges are nearly level"}, "standard_errors": {}, "definitions": {"valence_offset_eV": "The film's valence edge less the substrate's.", "conduction_offset_eV": "The film's conduction edge less the substrate's.", "work_of_separation_J_per_m2": "The energy to part the interface into two relaxed slabs, with the film still strained.", "shortest_distance_across_A": "The shortest distance between an atom of the substrate and one of the film.", "interface_dipole_eV": "How far joining raises the film's levels against the substrate's, from where a common vacuum level puts them."}, "search": ["the learned potential PET-MAD, with D3's dispersion, relaxed 32 placings, and has a work of separation of 0.74 J/m² for this one", "Sr₂Si ends, before relaxing and in one cell of its face, in Sr, SrSi at 0.8 Å, SrSi at 2.5 Å", "KLaS₂(10-11) is made neutral by a partly filled outer plane, and ends, before relaxing and in 2 cells of its face, in K, S₂ at 0.9 Å, La₂ at 1.8 Å, S₂ at 2.8 Å"], "other_endings": [], "bonding": "shortest distance across 2.86 Å (S–Sr, the film's atom first); contacts within 1.17 times their covalent radii and 0.7 Å of both atoms' shortest: S–Sr 4.0 per nm² at 2.86–3.22 Å, K–Si 1.6 per nm² at 3.30–3.62 Å, K–Sr 1.6 per nm² at 3.38–3.87 Å, La–Si 1.6 per nm² at 3.41 Å", "structure": {"cell_A": [[5.12, 8.091, 0.0], [-10.241, 8.091, 0.0], [0.0, 0.0, 56.0]], "symbols": "Sr Si Sr Sr Si Sr Sr Si Sr Sr Si Sr Sr Si Sr Sr Si Sr Sr Si Sr Sr Si Sr Sr Si Sr Sr Si Sr Sr Si Sr Sr Si Sr Sr Si Sr Sr Si Sr Sr Si Sr Sr Si Sr Sr Si Sr Sr Si Sr Sr Si Sr Sr Si Sr Sr Si Sr Sr Si Sr Sr Si Sr Sr Si Sr Sr Si Sr Sr Si Sr Sr Si Sr Sr Si Sr Sr Si Sr Sr Si Sr K S S La La S S K K S S La La S S K K S S La La S S K K S S La La S S K K S S La La S S K K S S La La S S K K S S La La S S K K S S La La S S K K S S La La S S K K S S La La S S K", "substrate_atoms": 90, "positions_from_the_learned_potential_A": [[-1.28, 11.82, 7.15], [-3.84, 10.17, 7.93], [-3.85, 15.15, 7.78], [-1.28, 9.25, 9.51], [-6.41, 6.07, 9.57], [-3.84, 12.1, 10.36], [-8.96, 8.0, 11.81], [-1.28, 10.14, 12.52], [-6.4, 5.27, 12.76], [-3.84, 10.91, 14.24], [-3.84, 14.13, 14.48], [-1.28, 8.25, 15.18], [-1.28, 12.29, 16.6], [-3.84, 10.09, 17.3], [-3.84, 14.95, 17.54], [-1.28, 9.32, 19.02], [-6.4, 6.1, 19.26], [-3.84, 11.98, 19.96], [-8.96, 7.94, 21.38], [-1.28, 10.14, 22.08], [-6.4, 5.27, 22.32], [-3.84, 10.91, 23.8], [-3.84, 14.13, 24.04], [-1.28, 8.18, 24.78], [-1.21, 12.19, 26.14], [-3.84, 10.09, 26.85], [-3.85, 15.07, 26.99], [-1.41, 9.07, 28.71], [-6.4, 6.19, 28.38], [-3.67, 12.4, 29.19], [-6.4, 11.82, 7.15], [1.28, 2.08, 7.93], [1.27, 7.06, 7.78], [-6.4, 9.25, 9.51], [3.83, 6.07, 9.57], [1.28, 4.01, 10.36], [1.28, 8.0, 11.81], [-6.4, 10.14, 12.52], [-6.4, 13.37, 12.76], [1.28, 2.82, 14.24], [1.28, 6.04, 14.48], [-6.4, 8.25, 15.18], [-6.4, 12.29, 16.6], [-8.96, 10.09, 17.3], [1.28, 6.86, 17.54], [-6.4, 9.32, 19.02], [3.84, 6.1, 19.26], [1.28, 3.89, 19.96], [1.28, 7.94, 21.38], [-6.4, 10.14, 22.08], [-6.4, 13.37, 22.32], [1.28, 2.82, 23.8], [1.28, 6.04, 24.04], [-6.34, 8.18, 24.77], [-6.41, 12.3, 26.17], [1.27, 2.07, 26.82], [1.24, 6.8, 27.18], [-6.45, 9.33, 28.46], [-6.36, 14.08, 28.91], [1.38, 4.04, 29.7], [-1.28, 3.73, 7.15], [1.28, 10.17, 7.93], [-3.85, 7.06, 7.78], [-1.28, 1.16, 9.51], [-1.29, 6.07, 9.57], [-3.84, 4.01, 10.36], [-3.84, 8.0, 11.81], [-1.28, 2.05, 12.52], [-1.28, 5.27, 12.76], [1.28, 10.91, 14.24], [-3.84, 6.04, 14.48], [3.84, 8.25, 15.18], [-1.28, 4.2, 16.6], [1.28, 10.09, 17.3], [-3.84, 6.86, 17.54], [-1.28, 1.23, 19.02], [-1.28, 6.1, 19.26], [-3.84, 3.89, 19.96], [-3.84, 7.94, 21.38], [-1.28, 2.05, 22.08], [-1.28, 5.27, 22.32], [1.28, 10.91, 23.8], [-3.84, 6.04, 24.04], [3.8, 8.23, 24.77], [-1.34, 4.06, 26.34], [1.27, 10.02, 27.08], [-3.81, 6.84, 27.1], [-1.0, 1.09, 28.79], [-1.38, 5.9, 28.9], [-4.18, 4.17, 29.8], [-1.77, 8.81, 48.85], [-0.43, 11.41, 48.03], [0.88, 7.49, 48.07], [-4.84, 5.81, 47.06], [-6.0, 9.93, 47.01], [-3.62, 8.38, 46.23], [-2.42, 4.39, 46.17], [-2.15, 11.06, 45.37], [-0.83, 6.96, 45.38], [1.96, 5.58, 44.42], [0.69, 9.6, 44.41], [-4.64, 8.12, 43.5], [-3.38, 4.08, 43.5], [-3.66, 10.65, 42.54], [-2.37, 6.6, 42.54], [0.44, 5.17, 41.67], [-0.84, 9.22, 41.67], [-5.72, 7.79, 40.81], [-4.44, 3.74, 40.81], [-4.71, 10.31, 39.84], [-3.43, 6.27, 39.84], [-1.14, 4.75, 38.88], [-2.42, 8.79, 38.88], [0.39, 7.37, 38.01], [-0.89, 11.41, 38.01], [-5.77, 9.98, 37.15], [-4.49, 5.94, 37.15], [-2.21, 4.45, 36.25], [-3.47, 8.44, 36.23], [-1.21, 6.93, 35.18], [-2.42, 11.01, 35.34], [0.35, 9.64, 34.34], [1.68, 5.58, 34.61], [-3.32, 4.16, 32.94], [-4.43, 8.09, 33.46], [-2.02, 6.68, 32.32], [-3.46, 10.68, 32.83], [-1.24, 9.42, 31.57], [0.28, 5.1, 32.12], [1.36, 7.71, 30.94], [-9.45, 8.81, 48.85], [-8.11, 11.41, 48.03], [-6.8, 7.49, 48.07], [2.84, 5.81, 47.06], [1.68, 9.93, 47.01], [4.06, 8.38, 46.23], [-4.98, 12.48, 46.17], [0.41, 2.97, 45.37], [-8.51, 6.96, 45.38], [-5.73, 5.58, 44.42], [-6.99, 9.6, 44.41], [3.04, 8.12, 43.5], [-5.94, 12.17, 43.5], [-1.09, 2.56, 42.54], [-4.94, 14.69, 42.54], [-2.12, 13.26, 41.67], [-8.52, 9.22, 41.67], [1.96, 7.79, 40.81], [-7.0, 11.83, 40.81], [-2.15, 2.22, 39.84], [-5.99, 14.36, 39.84], [-3.7, 12.84, 38.88], [0.14, 0.7, 38.88], [-7.29, 7.37, 38.01], [1.67, 3.32, 38.01], [1.91, 9.98, 37.15], [3.19, 5.94, 37.15], [-4.77, 12.55, 36.21], [4.21, 8.44, 36.21], [-3.83, 15.06, 35.04], [0.1, 2.92, 35.35], [-7.38, 9.61, 34.41], [-6.02, 5.49, 34.34], [-5.87, 12.14, 33.51], [3.09, 8.23, 33.49], [-5.1, 14.63, 32.33], [-0.87, 2.68, 32.77], [-9.3, 9.3, 31.15], [-2.75, 13.13, 31.81], [-6.56, 7.62, 31.39]], "relaxed_positions_A": [[-1.28, 11.82, 7.15], [-3.84, 10.17, 7.93], [-3.85, 15.15, 7.78], [-1.28, 9.25, 9.51], [-6.41, 6.07, 9.57], [-3.84, 12.1, 10.36], [-8.96, 8.0, 11.81], [-1.28, 10.14, 12.52], [-6.4, 5.27, 12.76], [-3.84, 10.91, 14.24], [-3.84, 14.13, 14.48], [-1.28, 8.25, 15.18], [-1.28, 12.29, 16.6], [-3.84, 10.09, 17.3], [-3.84, 14.95, 17.54], [-1.28, 9.32, 19.02], [-6.4, 6.1, 19.26], [-3.84, 11.98, 19.96], [-8.96, 7.94, 21.38], [-1.28, 10.14, 22.08], [-6.4, 5.27, 22.32], [-3.84, 10.91, 23.8], [-3.84, 14.13, 24.04], [-1.25, 8.2, 24.7], [-1.22, 12.24, 26.07], [-3.83, 10.12, 26.87], [-3.87, 15.11, 27.0], [-1.4, 9.05, 28.71], [-6.38, 6.2, 28.34], [-3.6, 12.39, 29.18], [-6.4, 11.82, 7.15], [1.28, 2.08, 7.93], [1.27, 7.06, 7.78], [-6.4, 9.25, 9.51], [3.83, 6.07, 9.57], [1.28, 4.01, 10.36], [1.28, 8.0, 11.81], [-6.4, 10.14, 12.52], [-6.4, 13.37, 12.76], [1.28, 2.82, 14.24], [1.28, 6.04, 14.48], [-6.4, 8.25, 15.18], [-6.4, 12.29, 16.6], [-8.96, 10.09, 17.3], [1.28, 6.86, 17.54], [-6.4, 9.32, 19.02], [3.84, 6.1, 19.26], [1.28, 3.89, 19.96], [1.28, 7.94, 21.38], [-6.4, 10.14, 22.08], [-6.4, 13.37, 22.32], [1.28, 2.82, 23.8], [1.28, 6.04, 24.04], [-6.36, 8.19, 24.76], [-6.4, 12.31, 26.18], [1.27, 2.12, 26.83], [1.26, 6.78, 27.17], [-6.46, 9.36, 28.48], [-6.34, 14.06, 29.03], [1.35, 4.05, 29.73], [-1.28, 3.73, 7.15], [1.28, 10.17, 7.93], [-3.85, 7.06, 7.78], [-1.28, 1.16, 9.51], [-1.29, 6.07, 9.57], [-3.84, 4.01, 10.36], [-3.84, 8.0, 11.81], [-1.28, 2.05, 12.52], [-1.28, 5.27, 12.76], [1.28, 10.91, 14.24], [-3.84, 6.04, 14.48], [3.84, 8.25, 15.18], [-1.28, 4.2, 16.6], [1.28, 10.09, 17.3], [-3.84, 6.86, 17.54], [-1.28, 1.23, 19.02], [-1.28, 6.1, 19.26], [-3.84, 3.89, 19.96], [-3.84, 7.94, 21.38], [-1.28, 2.05, 22.08], [-1.28, 5.27, 22.32], [1.28, 10.91, 23.8], [-3.84, 6.04, 24.04], [3.79, 8.25, 24.7], [-1.34, 4.06, 26.34], [1.27, 10.0, 27.06], [-3.78, 6.9, 27.06], [-0.99, 1.11, 28.79], [-1.4, 5.86, 29.01], [-4.16, 4.15, 29.6], [-1.78, 8.8, 48.87], [-0.44, 11.4, 48.04], [0.87, 7.48, 48.08], [-4.85, 5.8, 47.08], [-6.02, 9.92, 47.02], [-3.63, 8.37, 46.25], [-2.43, 4.38, 46.18], [-2.17, 11.05, 45.39], [-0.85, 6.95, 45.39], [1.94, 5.57, 44.43], [0.68, 9.59, 44.42], [-4.65, 8.11, 43.52], [-3.39, 4.07, 43.51], [-3.67, 10.64, 42.55], [-2.39, 6.59, 42.55], [0.42, 5.16, 41.69], [-0.86, 9.21, 41.69], [-5.73, 7.78, 40.82], [-4.45, 3.73, 40.82], [-4.72, 10.31, 39.86], [-3.44, 6.26, 39.86], [-1.16, 4.74, 38.89], [-2.44, 8.79, 38.89], [0.37, 7.36, 38.03], [-0.91, 11.4, 38.03], [-5.78, 9.97, 37.16], [-4.5, 5.93, 37.16], [-2.24, 4.45, 36.16], [-3.49, 8.43, 36.2], [-1.23, 6.95, 35.2], [-2.46, 10.99, 35.32], [0.34, 9.63, 34.33], [1.66, 5.57, 34.63], [-3.26, 4.17, 33.26], [-4.46, 8.08, 33.48], [-2.04, 6.63, 32.26], [-3.5, 10.66, 32.77], [-1.25, 9.39, 31.58], [0.3, 5.09, 32.17], [1.35, 7.72, 30.92], [-9.46, 8.8, 48.87], [-8.12, 11.4, 48.04], [-6.81, 7.48, 48.08], [2.83, 5.8, 47.08], [1.66, 9.92, 47.02], [4.05, 8.37, 46.25], [-4.99, 12.47, 46.18], [0.4, 2.96, 45.39], [-8.53, 6.95, 45.39], [-5.74, 5.57, 44.43], [-7.0, 9.59, 44.42], [3.03, 8.11, 43.52], [-5.95, 12.16, 43.51], [-1.11, 2.55, 42.55], [-4.95, 14.68, 42.55], [-2.14, 13.25, 41.69], [-8.54, 9.21, 41.69], [1.95, 7.78, 40.82], [-7.01, 11.82, 40.82], [-2.16, 2.21, 39.86], [-6.0, 14.35, 39.86], [-3.72, 12.83, 38.89], [0.12, 0.69, 38.89], [-7.31, 7.36, 38.03], [1.65, 3.31, 38.03], [1.9, 9.97, 37.16], [3.18, 5.93, 37.16], [-4.79, 12.55, 36.17], [4.2, 8.43, 36.18], [-3.86, 15.04, 35.07], [0.08, 2.9, 35.35], [-7.41, 9.57, 34.34], [-6.06, 5.49, 34.35], [-5.89, 12.12, 33.53], [3.09, 8.22, 33.5], [-5.18, 14.59, 32.2], [-0.87, 2.68, 32.74], [-9.27, 9.28, 31.16], [-2.79, 13.14, 31.85], [-6.54, 7.56, 31.34]], "largest_force_eV_per_A": 0.076}, "notes_on_the_results": {"warnings": ["KLaS₂'s bare levels, and so the dipole, are those of its partly filled plane, and may be far from a real surface's. So may the line-up, where the crystals hardly bond."]}, "run_times": ["structure search with the learned potential PET-MAD and D3 (170 atoms): 207 s on 16 vCPUs (AMD EPYC).", "r²SCAN+rVV10 potentials and edges of a bulk crystal in our DFT code, 2 runs (4 to 12 atoms): 6 to 7 s each on 16 vCPUs (AMD EPYC).", "HSE06 band edges of a bulk crystal in our DFT code, 2 runs (4 to 12 atoms): 8 to 10 s each on 16 vCPUs (AMD EPYC).", "r²SCAN+rVV10 relaxation of a slab in our DFT code, 3 runs (80 to 170 atoms): 113 to 836 s each on 16 vCPUs (Intel Xeon).", "r²SCAN+rVV10 single point of a slab in our DFT code, 3 runs (80 to 170 atoms): 33 to 275 s each on 16 vCPUs (Intel Xeon)."]}